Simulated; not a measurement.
{"series": "Adsorption of HNMe2 on monoclinic HfO₂(001)", "what_changes": "how the surface is ended", "about": "These values are gathered from the members' own records, and the series may have further members that aren't given here. A pair of members is compared in the methods that have both. The methods disagree on it if two put it in opposite orders, each by more than any stated margin, and it's otherwise too close to tell if one is within that margin. Signs are counted likewise. A percentage is null where the mean size is within the margin. Agreement between methods doesn't show that they're right.", "quantities": [{"quantity": "adsorption energy, in eV", "methods_and_checks": ["Plane-wave PAW DFT, with one adsorbate in a periodic slab's cell. A learned potential proposed the poses, r²SCAN+rVV10 relaxed the best, and the other functionals took its lowest structure, which they relaxed again on metals and left as it was elsewhere, so another form may be lower in them. Each value is for the lowest structure found in which the adsorbate stays whole, counted from the clean slab and the free adsorbate, and is negative for binding. A member that reacted in every start, or in effect in its lowest structure, is missing. Reactions weren't searched for and no barrier was calculated, so a member with no remark on a lower product may be only metastable too. Members can also differ in their cell, as each one's coverage shows, and unlike surfaces in their slab's thickness and in how fully they're ended."], "members": [{"member": "bare monoclinic HfO₂(001)", "note": "0.9 per nm²; N bonded to the surface's Hf at 2.33 Å; counted from a metastable form of the clean slab", "r²SCAN+rVV10": -1.74, "rev-vdW-DF2": -1.53, "RPBE-D3": -1.41, "HSE06-D3": -1.7, "ωB97M-V": -1.76}, {"member": "fluorinated monoclinic HfO₂(001), with 7.6 bridging F per nm²", "note": "0.9 per nm²; N bonded to the surface's Hf at 2.35 Å, hydrogen-bonded; counted from a metastable form of the clean slab; its class is unchecked against measurements", "r²SCAN+rVV10": -1.8, "rev-vdW-DF2": -1.59, "RPBE-D3": -1.52, "HSE06-D3": -1.74, "ωB97M-V": -1.83}, {"member": "aminated monoclinic HfO₂(001), with 3.8 bridging NH₂ and 3.8 bridging OH per nm²", "note": "0.9 per nm²; N bonded to the surface's Hf at 2.64 Å, hydrogen-bonded; counted from a metastable form of the clean slab; its class is unchecked against measurements", "r²SCAN+rVV10": -0.89, "rev-vdW-DF2": -0.7, "RPBE-D3": -0.7, "HSE06-D3": -0.87, "ωB97M-V": -0.93}, {"member": "hydroxylated monoclinic HfO₂(001), with 7.6 bridging OH per nm²", "note": "0.9 per nm²; N bonded to the surface's Hf at 2.46 Å; its class is unchecked against measurements", "r²SCAN+rVV10": -1.2, "rev-vdW-DF2": -1.0, "RPBE-D3": -0.93, "HSE06-D3": -1.16, "ωB97M-V": -1.23}], "agreement": {"margin": 0.05, "all methods": {"on_each_member's_sign": {"agree": 4, "disagree": 0}, "on_each_pair's_order": {"agree": 5, "disagree": 0, "too_close_to_tell": 1}}, "rev-vdW-DF2 against r²SCAN+rVV10": {"on_each_member's_sign": {"agree": 4, "disagree": 0}, "on_each_pair's_order": {"agree": 6, "disagree": 0}, "mean_difference": 0.202, "mean_absolute_difference_as_percent_of_the_mean_size": 14.4, "mean_absolute_difference_in_changes_between_members_as_percent_of_their_mean_size": 2.1}, "RPBE-D3 against r²SCAN+rVV10": {"on_each_member's_sign": {"agree": 4, "disagree": 0}, "on_each_pair's_order": {"agree": 6, "disagree": 0}, "mean_difference": 0.268, "mean_absolute_difference_as_percent_of_the_mean_size": 19.0, "mean_absolute_difference_in_changes_between_members_as_percent_of_their_mean_size": 13.1}, "HSE06-D3 against r²SCAN+rVV10": {"on_each_member's_sign": {"agree": 4, "disagree": 0}, "on_each_pair's_order": {"agree": 5, "disagree": 0, "too_close_to_tell": 1}, "mean_difference": 0.04, "mean_absolute_difference_as_percent_of_the_mean_size": 2.8, "mean_absolute_difference_in_changes_between_members_as_percent_of_their_mean_size": 3.7}, "ωB97M-V against r²SCAN+rVV10": {"on_each_member's_sign": {"agree": 4, "disagree": 0}, "on_each_pair's_order": {"agree": 6, "disagree": 0}, "mean_difference": -0.03, "mean_absolute_difference_as_percent_of_the_mean_size": 2.1, "mean_absolute_difference_in_changes_between_members_as_percent_of_their_mean_size": 1.8}}}]}